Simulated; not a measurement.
{"series": "The (100) films of NiSi (MnP type) with both faces ending in Si that, as cut, lies 0.87 Å above the next layer, of Ni, with N on the upper face", "what_changes": "the thickness", "about": "These values are gathered from the members' own records, and the series may have further members that aren't given here. A pair of members is compared in the methods that have both. The methods disagree on it if two put it in opposite orders, each by more than any stated margin, and it's otherwise too close to tell if one is within that margin. Signs are counted likewise. A percentage is null where the mean size is within the margin. Agreement between methods doesn't show that they're right.", "quantities": [{"quantity": "the ballistic conductance per area along [010], in 1/(fΩ m²)", "methods_and_checks": ["Plane-wave DFT in VASP, for perfect, free-standing cuts through the crystal, relaxed in r²SCAN, and scaled to each other method's lattice. The cover has one atom in each repeat of the bare film, or 5.4 per nm². It's perfectly ordered, so it changes the bands but scatters nothing. Its atoms lie 3.3 Å apart, in rows that are 5.6 Å apart and run at 0° to [010] and 90° to [001]. Sizes are nominal. The ballistic conductance counts the open channels at 300 K, and isn't a resistivity. It hasn't been checked against measurements."], "members": [{"member": "0.77 nm, of Ni6NSi6", "note": "An atom moved by 1.7 Å from the bare film, so this has partly rebuilt itself, and may no longer have the named faces or the crystal's packing.", "r²SCAN": 0.604, "PBEsol": 0.616, "RPBE": 0.576}, {"member": "1.28 nm, of Ni10NSi10", "note": "An atom moved by 1.8 Å from the bare film, so this has partly rebuilt itself, and may no longer have the named faces or the crystal's packing. It has moments in r²SCAN, unlike the bulk in these runs. r²SCAN tends to overestimate a metal's moments, so they may be too large or spurious. The methods differ by over half on the largest moment, which is part of their spread.", "r²SCAN": 0.5, "PBEsol": 0.534, "RPBE": 0.509}], "agreement": {"margin": 0.02, "all methods": {"on_each_member's_sign": {"agree": 2, "disagree": 0}, "on_each_pair's_order": {"agree": 1, "disagree": 0}}, "PBEsol against r²SCAN": {"on_each_member's_sign": {"agree": 2, "disagree": 0}, "on_each_pair's_order": {"agree": 1, "disagree": 0}, "mean_difference": 0.023, "mean_absolute_difference_as_percent_of_the_mean_size": 4.2, "mean_absolute_difference_in_changes_between_members_as_percent_of_their_mean_size": 21.2}, "RPBE against r²SCAN": {"on_each_member's_sign": {"agree": 2, "disagree": 0}, "on_each_pair's_order": {"agree": 1, "disagree": 0}, "mean_difference": -0.0095, "mean_absolute_difference_as_percent_of_the_mean_size": 3.4, "mean_absolute_difference_in_changes_between_members_as_percent_of_their_mean_size": 35.6}}}, {"quantity": "the ballistic conductance per area along [001], in 1/(fΩ m²)", "methods_and_checks": ["Plane-wave DFT in VASP, for perfect, free-standing cuts through the crystal, relaxed in r²SCAN, and scaled to each other method's lattice. The cover has one atom in each repeat of the bare film, or 5.4 per nm². It's perfectly ordered, so it changes the bands but scatters nothing. Its atoms lie 3.3 Å apart, in rows that are 5.6 Å apart and run at 0° to [010] and 90° to [001]. Sizes are nominal. The ballistic conductance counts the open channels at 300 K, and isn't a resistivity. It hasn't been checked against measurements."], "members": [{"member": "0.77 nm, of Ni6NSi6", "note": "An atom moved by 1.7 Å from the bare film, so this has partly rebuilt itself, and may no longer have the named faces or the crystal's packing.", "r²SCAN": 0.23, "PBEsol": 0.245, "RPBE": 0.247}, {"member": "1.28 nm, of Ni10NSi10", "note": "An atom moved by 1.8 Å from the bare film, so this has partly rebuilt itself, and may no longer have the named faces or the crystal's packing. It has moments in r²SCAN, unlike the bulk in these runs. r²SCAN tends to overestimate a metal's moments, so they may be too large or spurious. The methods differ by over half on the largest moment, which is part of their spread.", "r²SCAN": 0.303, "PBEsol": 0.312, "RPBE": 0.3}], "agreement": {"margin": 0.02, "all methods": {"on_each_member's_sign": {"agree": 2, "disagree": 0}, "on_each_pair's_order": {"agree": 1, "disagree": 0}}, "PBEsol against r²SCAN": {"on_each_member's_sign": {"agree": 2, "disagree": 0}, "on_each_pair's_order": {"agree": 1, "disagree": 0}, "mean_difference": 0.012, "mean_absolute_difference_as_percent_of_the_mean_size": 4.5, "mean_absolute_difference_in_changes_between_members_as_percent_of_their_mean_size": 8.2}, "RPBE against r²SCAN": {"on_each_member's_sign": {"agree": 2, "disagree": 0}, "on_each_pair's_order": {"agree": 1, "disagree": 0}, "mean_difference": 0.007, "mean_absolute_difference_as_percent_of_the_mean_size": 3.8, "mean_absolute_difference_in_changes_between_members_as_percent_of_their_mean_size": 27.4}}}, {"quantity": "the adsorption energy over half a molecule, in eV", "methods_and_checks": ["Plane-wave DFT in VASP, for perfect, free-standing cuts through the crystal, relaxed in r²SCAN, and scaled to each other method's lattice. The cover has one atom in each repeat of the bare film, or 5.4 per nm². It's perfectly ordered, so it changes the bands but scatters nothing. Its atoms lie 3.3 Å apart, in rows that are 5.6 Å apart and run at 0° to [010] and 90° to [001]. Sizes are nominal. The ballistic conductance counts the open channels at 300 K, and isn't a resistivity. It hasn't been checked against measurements."], "members": [{"member": "0.77 nm, of Ni6NSi6", "note": "An atom moved by 1.7 Å from the bare film, so this has partly rebuilt itself, and may no longer have the named faces or the crystal's packing.", "r²SCAN": -0.34, "PBEsol": -0.29, "RPBE": 0.16}, {"member": "1.28 nm, of Ni10NSi10", "note": "An atom moved by 1.8 Å from the bare film, so this has partly rebuilt itself, and may no longer have the named faces or the crystal's packing. It has moments in r²SCAN, unlike the bulk in these runs. r²SCAN tends to overestimate a metal's moments, so they may be too large or spurious. The methods differ by over half on the largest moment, which is part of their spread.", "r²SCAN": -0.32, "PBEsol": -0.27, "RPBE": 0.17}], "agreement": {"margin": 0.03, "all methods": {"on_each_member's_sign": {"agree": 0, "disagree": 2}, "on_each_pair's_order": {"agree": 0, "disagree": 0, "too_close_to_tell": 1}}, "PBEsol against r²SCAN": {"on_each_member's_sign": {"agree": 2, "disagree": 0}, "on_each_pair's_order": {"agree": 0, "disagree": 0, "too_close_to_tell": 1}, "mean_difference": 0.05, "mean_absolute_difference_as_percent_of_the_mean_size": 15.2, "mean_absolute_difference_in_changes_between_members_as_percent_of_their_mean_size": null}, "RPBE against r²SCAN": {"on_each_member's_sign": {"agree": 0, "disagree": 2}, "on_each_pair's_order": {"agree": 0, "disagree": 0, "too_close_to_tell": 1}, "mean_difference": 0.495, "mean_absolute_difference_as_percent_of_the_mean_size": 150.0, "mean_absolute_difference_in_changes_between_members_as_percent_of_their_mean_size": null}}}]}